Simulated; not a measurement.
{"material": "I-42m Ag₂BaGeS₄(110) on P-3m1 HfS₂(0001)", "family": "junctions of semiconductors and insulators", "design": {"substrate": "HfS2", "film": "Ag2BaGeS4", "fit": 1}, "method": "One abrupt interface between two stoichiometric slabs in vacuum, at 0 K, with the film strained to the substrate. Indices are on the axes of each space group's standard setting. Each crystal was relaxed beforehand in r²SCAN+rVV10 in VASP. The learned potential PET-MAD ranked its faces and endings, and with D3 chose the arrangement, and but for magnetic metals and some other magnets set the film's thinning and inner displacements and each slab's far face, which DFT holds as they are. r²SCAN+rVV10 in our DFT code (PAW, 480 eV, dipole correction) relaxed up to 6 Å on each side of the interface, and the same atoms of each slab alone, for up to three pairs of endings. The values are those of the pair with the highest work of separation less the cost of its two cuts, which is the potential's less what the bare slabs gain in DFT. Band edges are those of the unstrained bulk crystals in HSE06, plus any spin–orbit shift from r²SCAN in VASP, lined up by the atoms' potentials in each slab's middle, and followed to the interface along any field there.", "check_against_measurements": {"summary": "The valence offsets were compared with published measurements on 103 pairs, whatever face was measured, and the conduction offsets on 40, many of them derived from measured gaps. They were 0.91 and 0.93 eV off (root mean square). Half of the valence offsets were within 0.38 eV, but 19 missed by over 1 eV, and the worst by 3.9 eV. Sorted afterwards, those with a face that is said to be made neutral by a partly filled plane, or with a warning of a field, did no better than predicting no change, and those with a gap of over 6 eV were about 1.2 eV off. The work and the dipole are unchecked. About a fifth of the library was added after this comparison: most of its magnets, ordered alloys and semimetals, every crystal of over 24 atoms, and those with Pr, Nd or a noble gas.", "properties": {"valence offset": {"bar": "missed, with a mean error in a change of 0.92 eV, against a bar of 0.35 and 1.76 for predicting no change", "least_change_taken_as_resolved": "0.95 eV"}, "conduction offset": {"bar": "missed, with a mean error in a change of 0.70 eV, against a bar of 0.35 and 1.42 for predicting no change", "least_change_taken_as_resolved": "0.95 eV"}}}, "known_limit": "Our DFT code often warns that a k-mesh, which is shifted off Γ, lacks the crystal's symmetry. For 107 bulk crystals with that warning, the HSE06 gaps were within 0.1 eV of VASP's. Its effect on the slabs is untested.", "warnings": ["Nothing tests how far the two crystals would react in time, or whether this interface could be grown. Other faces, endings or oxygen contents can give very different values."], "caution": "Some of these results are doubtful; see the notes after them.", "substrate": {"formula": "HfS2", "space_group": "P-3m1", "lattice_lengths_A": [3.63, 3.63, 5.885], "face": "(0001)", "cells_in_the_ending": 1, "outer_planes_before_relaxing": "S, Hf at 1.4 Å, S at 2.9 Å", "on_the_relaxed_bare_face": "each element's outermost atom lies at a depth of 0.0 Å for S and 1.4 Å for Hf", "hse06_gap_eV": 1.85, "r2scan_rvv10_gap_without_spin_orbit_coupling_eV": 1.33, "spin_orbit_coupling_included": true, "bare_ionisation_energy_eV": 6.81, "bare_electron_affinity_eV": 4.96}, "film": {"formula": "Ag2BaGeS4", "space_group": "I-42m", "lattice_lengths_A": [6.813, 6.813, 8.001], "face": "(110)", "cells_in_the_ending": 1, "outer_planes_before_relaxing": "Ag, S at 0.6 Å, BaGeS₂ at 2.4 Å (the cut goes through a plane of Ag₂, and leaves it partly filled, with Ag)", "on_the_relaxed_bare_face": "each element's outermost atom lies at a depth of 0.0 Å for S, 0.2 Å for Ag, 1.9 Å for Ge and 2.1 Å for Ba", "note": "The lattice lengths are the unstrained crystal's, and the bare levels the strained film's.", "hse06_gap_eV": 1.63, "r2scan_rvv10_gap_without_spin_orbit_coupling_eV": 0.98, "spin_orbit_coupling_included": true, "bare_ionisation_energy_eV": 4.95, "bare_electron_affinity_eV": 3.32}, "fit": "3 cells of Ag₂BaGeS₄(110) on 10 of HfS₂(0001), with [1-10] along [5-4-10], in 114.1 Å² and 240 atoms; the film is strained by +2.3% and −3.5% in the plane and +0.7% along its normal", "values": {"valence_offset_eV": 1.23, "conduction_offset_eV": 1.01, "work_of_separation_J_per_m2": 0.38, "shortest_distance_across_A": 2.47, "interface_dipole_eV": -0.63, "alignment": "staggered (type II), with the lower conduction edge in HfS₂ and the higher valence edge in Ag₂BaGeS₄"}, "standard_errors": {"valence_offset_eV": 0.2, "conduction_offset_eV": 0.2, "interface_dipole_eV": 0.2}, "definitions": {"valence_offset_eV": "The film's valence edge less the substrate's.", "conduction_offset_eV": "The film's conduction edge less the substrate's.", "work_of_separation_J_per_m2": "The energy to part the interface into two relaxed slabs, with the film still strained.", "shortest_distance_across_A": "The shortest distance between an atom of the substrate and one of the film.", "interface_dipole_eV": "How far joining raises the film's levels against the substrate's, from where a common vacuum level puts them.", "standard_errors": "Rough allowances for tied endings, a field in a slab, charge in r²SCAN's bands or a semimetal's gap on the k-mesh. They aren't statistical, and leave out the method's own error."}, "search": ["the learned potential PET-MAD, with D3's dispersion, relaxed 32 placings, and has a work of separation of 0.46 J/m² for this one", "HfS₂ ends, before relaxing and in one cell of its face, in S, Hf at 1.4 Å, S at 2.9 Å", "Ag₂BaGeS₄ ends, before relaxing and in one cell of its face, in Ag, S at 0.6 Å, BaGeS₂ at 2.4 Å (the cut goes through a plane of Ag₂, and leaves it partly filled, with Ag)"], "other_endings": [], "bonding": "shortest distance across 2.47 Å (Ag–S, the film's atom first); contacts within 1.17 times their covalent radii and 0.7 Å of both atoms' shortest: Ag–S 2.6 per nm² at 2.47–2.60 Å", "structure": {"cell_A": [[-1.815, 9.431, 0.0], [-10.889, -6.287, 0.0], [0.0, 0.0, 60.48]], "symbols": "S Hf S S Hf S S Hf S S Hf S S Hf S S Hf S S Hf S S Hf S S Hf S S Hf S S Hf S S Hf S S Hf S S Hf S S Hf S S Hf S S Hf S S Hf S S Hf S S Hf S S Hf S S Hf S S Hf S S Hf S S Hf S S Hf S S Hf S S Hf S S Hf S S Hf S S Hf S S Hf S S Hf S S Hf S S Hf S S Hf S S Hf S S Hf S S Hf S S Hf S Ag S Ba Ge S S S Ag Ag S Ba Ge S S S Ag Ag S Ba Ge S S S Ag Ag S Ba Ge S S S Ag Ag S Ba Ge S S S Ag Ag S Ba Ge S S S Ag Ag S Ba Ge S S S Ag Ag S Ba Ge S S S Ag Ag S Ba Ge S S S Ag Ag S Ba Ge S S S Ag Ag S Ba Ge S S S Ag Ag S Ba Ge S S S Ag Ag S Ba Ge S S S Ag Ag S Ba Ge S S S Ag Ag S Ba Ge S S S Ag", "substrate_atoms": 120, "positions_from_the_learned_potential_A": [[-7.26, -2.1, 7.06], [-9.08, -3.16, 8.5], [-9.08, -1.06, 9.93], [-7.26, -2.1, 12.94], [-9.07, -3.14, 14.38], [-9.07, -1.05, 15.81], [-7.26, -2.1, 18.83], [-9.07, -3.14, 20.26], [-9.07, -1.05, 21.7], [-7.2, -2.1, 24.69], [-9.06, -3.15, 26.07], [-9.06, -1.06, 27.49], [-9.08, 1.04, 7.06], [-10.89, -0.01, 8.5], [-10.89, 2.09, 9.93], [-9.07, 1.05, 12.94], [-10.89, -0.0, 14.38], [-10.89, 2.1, 15.81], [-9.07, 1.05, 18.83], [-10.89, -0.0, 20.26], [-10.89, 2.1, 21.7], [-9.05, 1.06, 24.68], [-10.87, -0.03, 26.07], [-10.88, 2.1, 27.56], [-5.45, 7.33, 7.06], [-7.27, 6.27, 8.5], [-5.45, -1.06, 9.93], [-3.63, -2.1, 12.94], [-7.26, 6.29, 14.38], [-5.44, -1.05, 15.81], [-3.63, -2.1, 18.83], [-7.26, 6.29, 20.26], [-5.44, -1.05, 21.7], [-3.64, -2.09, 24.69], [-7.24, 6.28, 26.16], [-5.44, -1.05, 27.65], [-5.45, 1.04, 7.06], [-7.27, -0.01, 8.5], [-7.26, 2.09, 9.93], [-5.44, 1.05, 12.94], [-7.26, -0.0, 14.38], [-7.26, 2.1, 15.81], [-5.44, 1.05, 18.83], [-7.26, -0.0, 20.26], [-7.26, 2.1, 21.7], [-5.41, 1.02, 24.71], [-7.27, 0.01, 26.12], [-7.24, 2.1, 27.56], [-7.26, 4.18, 7.06], [-9.08, 3.13, 8.5], [-9.08, 5.23, 9.93], [-7.26, 4.19, 12.94], [-9.07, 3.14, 14.38], [-9.07, 5.24, 15.81], [-7.26, 4.19, 18.83], [-9.07, 3.14, 20.26], [-9.07, 5.24, 21.7], [-7.26, 4.21, 24.69], [-9.04, 3.15, 26.12], [-7.28, -4.19, 27.58], [-1.82, 1.04, 7.06], [-3.64, -0.01, 8.5], [-3.63, 2.09, 9.93], [-1.81, 1.05, 12.94], [-3.63, -0.0, 14.38], [-3.63, 2.1, 15.81], [-1.81, 1.05, 18.83], [-3.63, -0.0, 20.26], [-3.63, 2.1, 21.7], [-1.82, 1.05, 24.69], [-3.59, -0.03, 26.13], [-3.63, 2.12, 27.55], [-3.63, 4.18, 7.06], [-5.45, 3.13, 8.5], [-5.45, 5.23, 9.93], [-3.63, 4.19, 12.94], [-5.44, 3.14, 14.38], [-5.44, 5.24, 15.81], [-3.63, 4.19, 18.83], [-5.44, 3.14, 20.26], [-5.44, 5.24, 21.7], [-3.61, 4.17, 24.66], [-5.45, 3.16, 26.09], [-5.39, 5.23, 27.52], [-10.89, 4.18, 7.06], [-1.82, 9.42, 8.5], [-10.89, -4.2, 9.93], [-9.07, -5.24, 12.94], [0.0, 0.0, 14.38], [-10.89, -4.19, 15.81], [-9.07, -5.24, 18.83], [0.0, 0.0, 20.26], [-10.89, -4.19, 21.7], [-10.86, 4.17, 24.68], [-0.01, 0.01, 26.1], [-10.87, -4.19, 27.55], [-10.89, -2.1, 7.06], [-1.82, 3.13, 8.5], [-1.82, 5.23, 9.93], [-10.89, -2.1, 12.94], [-1.81, 3.14, 14.38], [-1.81, 5.24, 15.81], [-10.89, -2.1, 18.83], [-1.81, 3.14, 20.26], [-1.81, 5.24, 21.7], [-10.88, -2.11, 24.64], [-1.78, 3.16, 26.1], [-1.79, 5.25, 27.56], [-1.82, 7.33, 7.06], [-3.64, 6.27, 8.5], [-3.63, 8.38, 9.93], [-1.81, 7.33, 12.94], [-3.63, 6.29, 14.38], [-3.63, 8.38, 15.81], [-1.81, 7.33, 18.83], [-3.63, 6.29, 20.26], [-3.63, 8.38, 21.7], [-1.78, 7.34, 24.66], [-3.6, 6.28, 26.07], [-3.6, 8.36, 27.52], [-5.94, -2.87, 53.22], [-9.79, -0.82, 53.42], [-1.63, 5.31, 51.35], [-8.66, -0.43, 51.56], [-7.09, -2.0, 51.35], [-7.65, 1.53, 51.55], [-9.85, -0.62, 49.66], [-10.55, -3.2, 49.08], [-10.63, 1.64, 49.0], [-5.93, -0.1, 48.44], [-8.58, -0.56, 46.62], [-1.64, 5.24, 46.63], [-8.01, 2.55, 46.63], [-6.72, -3.26, 46.63], [-5.88, -0.12, 44.78], [-11.02, 1.57, 44.17], [-10.11, -3.15, 44.24], [-9.81, -0.65, 43.62], [-1.62, 5.2, 41.78], [-8.59, -0.52, 41.78], [-7.1, -2.17, 41.78], [-7.63, 1.46, 41.78], [-9.81, -0.65, 39.93], [-10.11, -3.15, 39.32], [-11.02, 1.56, 39.39], [-5.88, -0.13, 38.77], [-8.58, -0.56, 36.93], [-1.64, 5.24, 36.93], [-8.01, 2.55, 36.93], [-6.72, -3.26, 36.93], [-5.93, -0.1, 35.12], [-10.65, 1.65, 34.47], [-10.52, -3.16, 34.49], [-9.77, -0.63, 34.0], [-1.67, 5.36, 32.16], [-8.64, -0.41, 32.06], [-7.03, -1.99, 31.96], [-7.65, 1.55, 32.04], [-10.01, -0.72, 30.4], [-5.95, -2.58, 29.69], [-2.92, 2.37, 53.22], [-6.77, 4.42, 53.42], [-9.49, 4.26, 51.35], [-5.64, 4.81, 51.56], [-4.07, 3.24, 51.35], [-4.63, 6.77, 51.55], [-6.82, 4.62, 49.66], [-7.53, 2.04, 49.08], [-5.79, -2.55, 49.0], [-2.9, 5.14, 48.44], [-5.56, 4.68, 46.62], [-9.5, 4.2, 46.63], [-3.17, -1.64, 46.63], [-3.7, 1.98, 46.63], [-2.85, 5.11, 44.78], [-6.18, -2.62, 44.17], [-7.09, 2.09, 44.24], [-6.79, 4.59, 43.62], [-9.49, 4.15, 41.78], [-5.57, 4.72, 41.78], [-4.07, 3.07, 41.78], [-4.61, 6.7, 41.78], [-6.79, 4.59, 39.93], [-7.09, 2.09, 39.32], [-6.18, -2.63, 39.39], [-2.86, 5.11, 38.77], [-5.56, 4.68, 36.93], [-9.5, 4.2, 36.93], [-3.17, -1.64, 36.93], [-3.7, 1.98, 36.93], [-2.91, 5.14, 35.12], [-5.87, -2.5, 34.41], [-7.54, 2.08, 34.47], [-6.82, 4.64, 33.99], [-9.52, 4.34, 32.13], [-5.66, 4.84, 32.06], [-4.07, 3.25, 32.09], [-4.64, 6.79, 32.04], [-6.97, 4.56, 30.35], [-3.13, 2.48, 29.96], [-10.78, 1.33, 53.22], [-1.93, 0.23, 53.42], [-4.65, 0.07, 51.35], [-0.8, 0.62, 51.56], [-11.93, 2.19, 51.35], [-10.68, -3.71, 51.55], [-1.98, 0.43, 49.66], [-4.5, 7.28, 49.08], [-2.76, 2.69, 49.0], [-10.77, 4.09, 48.44], [-0.72, 0.49, 46.62], [-4.66, 0.01, 46.63], [-11.03, -2.69, 46.63], [-11.56, 0.93, 46.63], [-10.72, 4.07, 44.78], [-3.15, 2.61, 44.17], [-4.06, 7.33, 44.24], [-1.95, 0.4, 43.62], [-4.65, -0.04, 41.78], [-0.73, 0.53, 41.78], [-11.94, 2.03, 41.78], [-10.66, -3.78, 41.78], [-1.95, 0.4, 39.93], [-4.06, 7.33, 39.32], [-3.15, 2.61, 39.39], [-10.72, 4.07, 38.77], [-0.72, 0.49, 36.93], [-4.66, 0.01, 36.93], [-11.03, -2.69, 36.93], [-11.56, 0.93, 36.93], [-10.76, 4.08, 35.12], [-2.85, 2.71, 34.46], [-4.5, 7.31, 34.48], [-1.97, 0.43, 34.01], [-4.66, 0.1, 32.14], [-0.77, 0.64, 32.12], [-11.89, 2.19, 32.14], [-10.69, -3.68, 32.07], [-2.01, 0.29, 30.37], [-10.94, 1.53, 29.95]], "relaxed_positions_A": [[-7.26, -2.1, 7.06], [-9.08, -3.16, 8.5], [-9.08, -1.06, 9.93], [-7.26, -2.1, 12.94], [-9.07, -3.14, 14.38], [-9.07, -1.05, 15.81], [-7.26, -2.1, 18.83], [-9.07, -3.14, 20.26], [-9.07, -1.05, 21.7], [-7.2, -2.11, 24.69], [-9.06, -3.15, 26.09], [-9.06, -1.07, 27.5], [-9.08, 1.04, 7.06], [-10.89, -0.01, 8.5], [-10.89, 2.09, 9.93], [-9.07, 1.05, 12.94], [-10.89, 0.0, 14.38], [-10.89, 2.1, 15.81], [-9.07, 1.05, 18.83], [-10.89, 0.0, 20.26], [-10.89, 2.1, 21.7], [-9.05, 1.06, 24.68], [-10.86, -0.03, 26.08], [-10.88, 2.09, 27.57], [-5.45, 7.33, 7.06], [-7.27, 6.27, 8.5], [-5.45, -1.06, 9.93], [-3.63, -2.1, 12.94], [-7.26, 6.29, 14.38], [-5.44, -1.05, 15.81], [-3.63, -2.1, 18.83], [-7.26, 6.29, 20.26], [-5.44, -1.05, 21.7], [-3.64, -2.09, 24.69], [-7.23, 6.27, 26.15], [-5.43, -1.06, 27.65], [-5.45, 1.04, 7.06], [-7.27, -0.01, 8.5], [-7.26, 2.09, 9.93], [-5.44, 1.05, 12.94], [-7.26, 0.0, 14.38], [-7.26, 2.1, 15.81], [-5.44, 1.05, 18.83], [-7.26, 0.0, 20.26], [-7.26, 2.1, 21.7], [-5.41, 1.02, 24.71], [-7.26, -0.0, 26.12], [-7.24, 2.09, 27.57], [-7.26, 4.18, 7.06], [-9.08, 3.13, 8.5], [-9.08, 5.23, 9.93], [-7.26, 4.19, 12.94], [-9.07, 3.14, 14.38], [-9.07, 5.24, 15.81], [-7.26, 4.19, 18.83], [-9.07, 3.14, 20.26], [-9.07, 5.24, 21.7], [-7.25, 4.2, 24.69], [-9.04, 3.14, 26.12], [-7.27, -4.2, 27.58], [-1.82, 1.04, 7.06], [-3.64, -0.01, 8.5], [-3.63, 2.09, 9.93], [-1.81, 1.05, 12.94], [-3.63, 0.0, 14.38], [-3.63, 2.1, 15.81], [-1.81, 1.05, 18.83], [-3.63, 0.0, 20.26], [-3.63, 2.1, 21.7], [-1.82, 1.04, 24.68], [-3.59, -0.03, 26.14], [-3.61, 2.11, 27.56], [-3.63, 4.18, 7.06], [-5.45, 3.13, 8.5], [-5.45, 5.23, 9.93], [-3.63, 4.19, 12.94], [-5.44, 3.14, 14.38], [-5.44, 5.24, 15.81], [-3.63, 4.19, 18.83], [-5.44, 3.14, 20.26], [-5.44, 5.24, 21.7], [-3.6, 4.17, 24.66], [-5.44, 3.15, 26.1], [-5.39, 5.22, 27.53], [-10.89, 4.18, 7.06], [-1.82, 9.42, 8.5], [-10.89, -4.2, 9.93], [-9.07, -5.24, 12.94], [0.0, 0.0, 14.38], [-10.89, -4.19, 15.81], [-9.07, -5.24, 18.83], [0.0, 0.0, 20.26], [-10.89, -4.19, 21.7], [-10.86, 4.17, 24.68], [0.0, 0.0, 26.1], [-10.87, -4.2, 27.55], [-10.89, -2.1, 7.06], [-1.82, 3.13, 8.5], [-1.82, 5.23, 9.93], [-10.89, -2.1, 12.94], [-1.81, 3.14, 14.38], [-1.81, 5.24, 15.81], [-10.89, -2.1, 18.83], [-1.81, 3.14, 20.26], [-1.81, 5.24, 21.7], [-10.88, -2.11, 24.65], [-1.78, 3.15, 26.1], [-1.79, 5.24, 27.56], [-1.82, 7.33, 7.06], [-3.64, 6.27, 8.5], [-3.63, 8.38, 9.93], [-1.81, 7.33, 12.94], [-3.63, 6.29, 14.38], [-3.63, 8.38, 15.81], [-1.81, 7.33, 18.83], [-3.63, 6.29, 20.26], [-3.63, 8.38, 21.7], [-1.77, 7.33, 24.66], [-3.6, 6.27, 26.08], [-3.59, 8.35, 27.52], [-5.95, -2.86, 53.24], [-9.8, -0.81, 53.44], [-1.64, 5.32, 51.37], [-8.67, -0.42, 51.58], [-7.1, -1.99, 51.37], [-7.66, 1.54, 51.57], [-9.86, -0.61, 49.68], [-10.56, -3.2, 49.1], [-10.63, 1.65, 49.01], [-5.94, -0.09, 48.45], [-8.59, -0.55, 46.64], [-1.64, 5.25, 46.64], [-8.01, 2.56, 46.64], [-6.73, -3.25, 46.64], [-5.89, -0.12, 44.8], [-11.03, 1.57, 44.18], [-10.12, -3.14, 44.25], [-9.82, -0.64, 43.64], [-1.63, 5.21, 41.79], [-8.6, -0.51, 41.79], [-7.11, -2.16, 41.79], [-7.64, 1.47, 41.79], [-9.82, -0.64, 39.95], [-10.12, -3.14, 39.34], [-11.03, 1.57, 39.4], [-5.89, -0.12, 38.79], [-8.59, -0.55, 36.94], [-1.64, 5.25, 36.95], [-8.01, 2.56, 36.95], [-6.73, -3.25, 36.95], [-5.94, -0.09, 35.13], [-10.63, 1.65, 34.49], [-10.53, -3.17, 34.49], [-9.78, -0.63, 33.99], [-1.67, 5.37, 32.21], [-8.65, -0.41, 32.06], [-7.04, -1.97, 31.96], [-7.68, 1.57, 32.03], [-10.02, -0.73, 30.38], [-5.91, -2.54, 29.74], [-2.93, 2.38, 53.24], [-6.78, 4.43, 53.44], [-9.5, 4.27, 51.37], [-5.65, 4.82, 51.58], [-4.08, 3.25, 51.37], [-4.64, 6.78, 51.57], [-6.83, 4.63, 49.68], [-7.54, 2.04, 49.1], [-5.79, -2.54, 49.01], [-2.91, 5.15, 48.45], [-5.57, 4.69, 46.64], [-9.51, 4.2, 46.64], [-3.17, -1.63, 46.64], [-3.71, 1.99, 46.64], [-2.86, 5.12, 44.8], [-6.19, -2.62, 44.18], [-7.09, 2.1, 44.25], [-6.8, 4.6, 43.64], [-9.5, 4.16, 41.79], [-5.58, 4.73, 41.79], [-4.08, 3.08, 41.79], [-4.62, 6.7, 41.79], [-6.79, 4.6, 39.95], [-7.09, 2.1, 39.34], [-6.19, -2.62, 39.4], [-2.87, 5.12, 38.79], [-5.57, 4.69, 36.94], [-9.51, 4.2, 36.95], [-3.17, -1.63, 36.95], [-3.71, 1.99, 36.95], [-2.92, 5.14, 35.14], [-5.85, -2.5, 34.44], [-7.55, 2.08, 34.47], [-6.82, 4.64, 33.99], [-9.53, 4.36, 32.17], [-5.68, 4.86, 32.06], [-4.07, 3.27, 32.1], [-4.66, 6.8, 32.04], [-6.99, 4.57, 30.34], [-3.17, 2.45, 30.0], [-10.79, 1.33, 53.24], [-1.94, 0.24, 53.44], [-4.66, 0.08, 51.37], [-0.81, 0.63, 51.58], [-11.94, 2.2, 51.37], [-10.69, -3.7, 51.57], [-1.99, 0.44, 49.68], [-4.51, 7.28, 49.1], [-2.77, 2.7, 49.01], [-10.78, 4.1, 48.45], [-0.73, 0.49, 46.64], [-4.67, 0.01, 46.64], [-11.04, -2.68, 46.64], [-11.57, 0.94, 46.64], [-10.73, 4.07, 44.8], [-3.16, 2.62, 44.18], [-4.07, 7.34, 44.25], [-1.96, 0.41, 43.64], [-4.66, -0.03, 41.79], [-0.74, 0.54, 41.79], [-11.95, 2.03, 41.79], [-10.67, -3.77, 41.79], [-1.96, 0.41, 39.95], [-4.07, 7.34, 39.34], [-3.16, 2.62, 39.4], [-10.73, 4.07, 38.79], [-0.73, 0.49, 36.94], [-4.67, 0.01, 36.95], [-11.04, -2.68, 36.95], [-11.57, 0.94, 36.95], [-10.77, 4.09, 35.13], [-2.82, 2.72, 34.49], [-4.5, 7.3, 34.48], [-1.97, 0.44, 34.01], [-4.67, 0.13, 32.2], [-0.79, 0.64, 32.11], [-11.89, 2.21, 32.14], [-10.71, -3.68, 32.06], [-2.04, 0.28, 30.37], [-10.94, 1.53, 29.98]], "largest_force_eV_per_A": 0.026}, "notes_on_the_results": {"warnings": ["Ag₂BaGeS₄'s bare levels, and so the dipole, are those of its partly filled plane, and may be far from a real surface's. So may the line-up, where the crystals hardly bond.", "In r²SCAN's narrower gaps the two crystals' bands overlap, so charge that passes between them may make the offsets too small."]}, "run_times": ["structure search with the learned potential PET-MAD and D3 (240 atoms): 228 s on 16 vCPUs (Intel Xeon).", "r²SCAN+rVV10 potentials and edges of a bulk crystal in our DFT code, 2 runs (3 to 8 atoms): 5 s each on 16 vCPUs (AMD EPYC).", "HSE06 band edges of a bulk crystal in our DFT code, 2 runs (3 to 8 atoms): 8 to 12 s each on 16 vCPUs (AMD EPYC).", "r²SCAN+rVV10 relaxation of a slab in our DFT code, 3 runs (120 to 240 atoms): 42 to 749 s each on 16 vCPUs (AMD EPYC).", "r²SCAN+rVV10 single point of a slab in our DFT code (240 atoms): 329 s on 60 vCPUs (Intel Xeon).", "r²SCAN+rVV10 single point of a slab in our DFT code, 2 runs (120 atoms): 57 to 145 s each on 16 vCPUs (AMD EPYC)."]}